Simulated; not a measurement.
{"material": "P2₁3 CoSi(100) on Ia-3 Lu₂O₃(100)", "family": "metals on semiconductors and insulators", "design": {"substrate": "Lu2O3", "film": "CoSi", "fit": 1}, "method": "One abrupt interface between two stoichiometric slabs in vacuum, at 0 K, with the film strained to the substrate. Indices are on the axes of each space group's standard setting. Each crystal was relaxed beforehand in r²SCAN+rVV10 in VASP. The learned potential PET-MAD ranked its faces and endings, and with D3 chose the arrangement, and but for magnetic metals and some other magnets set the film's thinning and inner displacements and each slab's far face, which DFT holds as they are. r²SCAN+rVV10 in our DFT code (PAW, 480 eV, dipole correction) relaxed up to 6 Å on each side of the interface, and the same atoms of each slab alone, for up to three pairs of endings. The values are those of the pair with the highest work of separation less the cost of its two cuts, which is the potential's less what the bare slabs gain in DFT. Band edges are those of the unstrained bulk crystals in HSE06, plus any spin–orbit shift from r²SCAN in VASP, lined up by the atoms' potentials in each slab's middle, and followed to the interface along any field there.", "check_against_measurements": {"summary": "The barriers were compared with published measurements on 249 pairs, whatever face was measured and with a pair's two barriers related by its measured gap, and were 0.45 eV off for electrons and 0.53 for holes (root mean square), with the largest misses on wide gaps. Their differences between two substrates under one metal beat predicting none, though for electrons only narrowly without the gaps of over 5 eV, but those between two metals on one substrate didn't: they were 0.44 eV off against 0.38, though 70% of those measured at 0.2 eV or more had the right sign. The works were compared with those of 62 pairs, mostly from liquid drops on ceramics or glass and then raised by 28% (the median by which the solid metals' calculated surface energies exceed their liquids' measured surface tensions), and were 0.76 J/m² too high on average, most of all on nitrides, SiC and diamond, and their differences were worse than predicting none (1.04 against 0.54 J/m²). The dipole is unchecked. Where two metals' barriers were calculated to differ by 0.65 eV or more, the measured difference was typically a third of that, so a ranking of metals is the calculation's, and may not hold in real contacts. The 25 electron barriers that were calculated at 0.6 eV or less, with 1.5 eV or more for holes, were 0.5 eV too low on average. About a fifth of the library was added after this comparison: most of its magnets, ordered alloys and semimetals, every crystal of over 24 atoms, and those with Pr, Nd or a noble gas. Eleven electron barriers with those metals, seven of them Cr's, were then 0.77 eV off, or 0.43 without Cr on BN, which was 2.2 eV too low. Three more were stopped unfinished.", "properties": {"electron barrier": {"bar": "missed, with an error in a change of substrate of 0.63 eV, against a bar of 0.40 and 1.31 for predicting no change", "least_change_taken_as_resolved": "0.65 eV"}, "hole barrier": {"bar": "missed, with an error in a change of substrate of 0.80 eV, against a bar of 0.40 and 1.71 for predicting no change", "least_change_taken_as_resolved": "0.8 eV"}}, "failed": {"a barrier's change between two metals on one substrate": "an error of 0.44 eV, against a bar of 0.40 and 0.38 for predicting no change", "work of separation": "an error in a change of 1.04 J/m², against a bar of 0.45 and 0.54 for predicting no change"}}, "warnings": ["The 4f electrons of Lu are held in the core, as for a trivalent atom, by pslibrary's PAW files with an added f projector that was set by agreement with VASP.", "Only those faces of Lu₂O₃ that have small cells were tried, so it may have one of lower energy.", "Nothing tests how far the two crystals would react in time, or whether this interface could be grown. Other faces, endings or oxygen contents can give very different values."], "caution": "Some of these results are doubtful; see the notes after them.", "substrate": {"formula": "Lu2O3", "space_group": "Ia-3", "face": "(100)", "cells_in_the_ending": 1, "outer_planes_before_relaxing": "O, Lu₂ at 1.2 Å, Lu₂ at 1.6 Å, O₇ at 2.4 Å (the cut goes through a plane of O₈, and leaves it partly filled, with O)", "on_the_relaxed_bare_face": "each element's outermost atom lies at a depth of 0.0 Å for O and 1.2 Å for Lu", "hse06_gap_eV": 5.72, "r2scan_rvv10_gap_without_spin_orbit_coupling_eV": 4.64, "spin_orbit_coupling_included": true, "bare_ionisation_energy_eV": 5.88, "bare_electron_affinity_eV": 0.16}, "film": {"formula": "CoSi", "space_group": "P2_13", "face": "(100)", "cells_in_the_ending": 1, "outer_planes_before_relaxing": "CoSi, CoSi at 0.9 Å, CoSi at 2.2 Å", "on_the_relaxed_bare_face": "each element's outermost atom lies at a depth of 0.0 Å for Si and 0.0 Å for Co", "note": "The lattice lengths are the unstrained crystal's, and the bare levels the strained film's.", "bare_work_function_eV": 4.65}, "fit": "5 cells of CoSi(100) on 1 of Lu₂O₃(100), with [012] along [001], in 104.8 Å² and 280 atoms; the film is strained by +4.7% and +4.7% in the plane and −2.6% along its normal", "values": {"electron_barrier_eV": 2.2, "hole_barrier_eV": 3.51, "work_of_separation_J_per_m2": 1.51, "shortest_distance_across_A": 1.68, "interface_dipole_eV": 2.29}, "standard_errors": {"work_of_separation_J_per_m2": 0.05, "electron_barrier_eV": 0.07, "hole_barrier_eV": 0.07, "interface_dipole_eV": 0.94, "shortest_distance_across_A": 0.03}, "definitions": {"electron_barrier_eV": "The substrate's conduction edge less the Fermi level.", "hole_barrier_eV": "The Fermi level less the substrate's valence edge.", "work_of_separation_J_per_m2": "The energy to part the interface into two relaxed slabs, with the film still strained.", "shortest_distance_across_A": "The shortest distance between an atom of the substrate and one of the film.", "interface_dipole_eV": "How far joining raises the film's levels against the substrate's, from where a common vacuum level puts them.", "standard_errors": "Rough allowances for tied endings, a field in a slab, charge in r²SCAN's bands or a semimetal's gap on the k-mesh. They aren't statistical, and leave out the method's own error."}, "search": ["the learned potential PET-MAD, with D3's dispersion, relaxed 96 placings of 2 pairs of endings, and has a work of separation of 1.68 J/m² for this one", "Lu₂O₃ ends, before relaxing and in one cell of its face, in O, Lu₂ at 1.2 Å, Lu₂ at 1.6 Å, O₇ at 2.4 Å (the cut goes through a plane of O₈, and leaves it partly filled, with O)", "CoSi ends, before relaxing and in one cell of its face, in CoSi, CoSi at 0.9 Å, CoSi at 2.2 Å", "CoSi is chiral, and the search may have laid it in either hand"], "other_endings": ["in the same DFT with Lu₂O₃ ending in O₂, Lu₂ at 1.2 Å, Lu₂ at 1.6 Å, O₆ at 2.4 Å (the cut goes through a plane of O₈, and leaves it partly filled, with O₂), which ranks 0.03 J/m² behind: electron barrier 2.15 eV, hole barrier 3.56 eV, dipole +0.41 eV and work of separation 1.41 J/m², with a bare ionisation energy of 7.80 eV for Lu₂O₃ and Si–O nearest across (its joined cell's furthest atom, of O, moved 1.03 Å; less sure, for states deep in a bare slab's gap)", "another pair of endings ties with the first, in this ranking or in the potential's alone, so its values could have come first"], "bonding": "shortest distance across 1.68 Å (Si–O, the film's atom first); contacts within 1.17 times their covalent radii and 0.7 Å of both atoms' shortest: Si–O 2.9 per nm² at 1.68–1.77 Å, Co–O 1.0 per nm² at 1.97 Å, Co–Lu 5.7 per nm² at 2.73–3.47 Å, Si–Lu 6.7 per nm² at 2.86–3.29 Å", "structure": {"cell_A": [[10.239, 0.0, 0.0], [0.0, 10.239, 0.0], [0.0, 0.0, 48.0]], "symbols": "O Lu Lu Lu Lu O O O O O O O O O O O Lu Lu Lu Lu Lu Lu Lu Lu O O O O O O O O O O O O Lu Lu Lu Lu Lu Lu Lu Lu O O O O O O O O O O O O Lu Lu Lu Lu Lu Lu Lu Lu O O O O O O O O O O O O Lu Lu Lu Lu Lu Lu Lu Lu O O O O O O O O O O O O Lu Lu Lu Lu Lu Lu Lu Lu O O O O O O O O O O O O Lu Lu Lu Lu Lu Lu Lu Lu O O O O O O O O O O O O Lu Lu Lu Lu Lu Lu Lu Lu O O O O O O O O O O O Lu Lu Lu Lu O Co Si Si Co Co Si Si Co Co Si Si Co Co Si Si Co Co Si Si Co Co Si Si Co Co Si Si Co Co Si Si Co Co Si Si Co Co Si Si Co Co Si Si Co Co Si Si Co Co Si Si Co Co Si Si Co Co Si Si Co Co Si Si Co Co Si Si Co Co Si Si Co Co Si Si Co Co Si Si Co Co Si Si Co Co Si Si Co Co Si Si Co Co Si Si Co Co Si Si Co Co Si Si Co Co Si Si Co Co Si Si Co Co Si Si Co Co Si Si Co", "substrate_atoms": 160, "positions_from_the_learned_potential_A": [[8.64, 6.4, 6.77], [4.77, 7.44, 7.97], [9.75, 7.62, 7.98], [2.53, 0.13, 8.31], [7.92, 5.1, 8.23], [1.36, 8.55, 8.71], [9.25, 3.62, 8.98], [6.37, 6.76, 8.92], [3.85, 1.58, 8.94], [3.63, 6.19, 9.03], [8.79, 9.01, 9.06], [6.96, 0.85, 9.2], [6.46, 4.0, 9.41], [1.24, 1.13, 9.51], [9.1, 6.34, 9.54], [4.07, 9.03, 9.07], [7.63, 7.8, 10.41], [7.76, 2.46, 10.16], [2.67, 2.43, 10.47], [2.55, 7.62, 10.37], [5.29, 0.43, 10.2], [10.12, 4.73, 10.52], [10.18, 9.93, 10.38], [5.22, 5.33, 10.39], [9.19, 1.22, 11.46], [4.03, 3.87, 11.43], [6.14, 9.03, 11.43], [1.13, 6.34, 11.38], [3.58, 1.1, 11.76], [1.57, 9.1, 11.69], [6.69, 6.24, 11.75], [8.69, 4.01, 11.81], [3.88, 6.68, 11.85], [6.37, 1.62, 11.83], [8.98, 8.69, 11.9], [1.26, 3.55, 11.76], [2.58, 5.12, 12.64], [7.64, 0.05, 12.63], [9.9, 2.55, 12.99], [0.33, 7.69, 12.97], [5.44, 7.68, 12.97], [4.82, 2.54, 12.98], [7.67, 5.12, 13.33], [2.56, 10.23, 13.31], [6.35, 3.56, 14.11], [3.89, 8.68, 14.11], [1.23, 1.56, 14.11], [9.01, 6.68, 14.11], [6.68, 9.13, 14.23], [8.68, 1.11, 14.23], [3.56, 4.01, 14.23], [1.56, 6.23, 14.23], [1.11, 9.01, 14.56], [6.23, 6.35, 14.56], [4.01, 1.23, 14.56], [9.13, 3.89, 14.56], [2.56, 2.56, 15.56], [2.56, 7.68, 15.56], [7.68, 7.68, 15.56], [7.68, 2.56, 15.56], [0.0, 5.46, 15.56], [5.12, 9.9, 15.56], [5.12, 4.78, 15.56], [0.0, 0.34, 15.56], [4.01, 6.35, 16.56], [9.13, 9.01, 16.56], [1.11, 3.89, 16.56], [6.23, 1.23, 16.56], [8.68, 6.23, 16.89], [6.68, 4.01, 16.89], [1.56, 1.11, 16.89], [3.56, 9.13, 16.89], [9.01, 1.56, 17.01], [1.23, 6.68, 17.01], [3.89, 3.56, 17.01], [6.35, 8.68, 17.01], [7.68, 0.0, 17.78], [2.56, 5.12, 17.78], [4.78, 7.68, 18.12], [5.46, 2.56, 18.12], [0.34, 2.56, 18.12], [9.9, 7.68, 18.12], [2.56, 0.0, 18.46], [7.68, 5.12, 18.46], [1.23, 8.68, 19.23], [9.01, 3.56, 19.23], [6.35, 6.68, 19.23], [3.89, 1.56, 19.23], [1.56, 4.01, 19.35], [3.56, 6.23, 19.35], [8.68, 9.13, 19.35], [6.68, 1.11, 19.35], [6.23, 3.89, 19.68], [1.11, 1.23, 19.68], [9.13, 6.35, 19.68], [4.01, 9.01, 19.68], [7.68, 7.68, 20.68], [7.68, 2.56, 20.68], [2.56, 2.56, 20.68], [2.56, 7.68, 20.68], [5.12, 0.34, 20.68], [0.0, 4.78, 20.68], [0.0, 9.9, 20.68], [5.12, 5.46, 20.68], [9.13, 1.23, 21.68], [4.01, 3.89, 21.68], [6.23, 9.01, 21.68], [1.11, 6.35, 21.68], [3.56, 1.11, 22.01], [1.56, 9.13, 22.01], [6.68, 6.23, 22.01], [8.68, 4.01, 22.01], [3.89, 6.68, 22.13], [6.35, 1.56, 22.13], [9.01, 8.68, 22.13], [1.23, 3.56, 22.13], [2.55, 5.12, 22.93], [7.66, 10.24, 22.92], [9.94, 2.55, 23.21], [0.35, 7.68, 23.31], [5.39, 7.73, 23.29], [4.79, 2.56, 23.21], [7.73, 5.19, 23.57], [2.6, 10.18, 23.6], [6.4, 3.62, 24.2], [3.88, 8.65, 24.63], [1.29, 1.51, 24.26], [8.99, 6.74, 24.65], [6.64, 9.17, 24.64], [8.7, 1.12, 24.41], [3.56, 3.97, 24.43], [1.53, 6.2, 24.55], [1.15, 8.96, 24.86], [6.24, 6.42, 24.75], [4.1, 1.18, 24.82], [9.24, 3.94, 24.8], [2.62, 2.46, 25.76], [2.58, 7.93, 26.29], [7.52, 7.75, 25.89], [7.72, 2.6, 25.64], [0.12, 5.47, 25.83], [4.98, 9.94, 26.1], [5.13, 4.86, 25.67], [10.22, 0.26, 25.74], [3.87, 6.28, 26.65], [8.95, 9.05, 26.73], [1.26, 3.93, 26.76], [6.34, 1.21, 26.89], [6.83, 4.16, 26.88], [1.48, 1.09, 26.97], [3.55, 9.37, 27.56], [9.0, 1.64, 27.1], [1.17, 6.59, 27.67], [4.13, 3.46, 27.06], [6.28, 8.57, 27.75], [7.8, 0.03, 27.98], [2.83, 4.97, 27.92], [5.81, 2.85, 28.12], [0.43, 2.42, 28.11], [2.43, 3.04, 28.98], [2.08, 8.28, 41.17], [3.84, 6.54, 41.23], [4.11, 9.36, 40.64], [1.84, 5.6, 40.43], [3.52, 7.51, 39.17], [3.71, 5.01, 39.17], [1.39, 6.41, 38.39], [5.65, 6.05, 38.31], [2.0, 8.23, 37.1], [3.83, 6.66, 37.05], [4.1, 9.37, 36.26], [1.9, 5.62, 36.2], [3.5, 7.54, 34.99], [3.73, 5.01, 34.94], [1.4, 6.43, 34.15], [5.63, 6.07, 34.08], [2.04, 8.25, 32.86], [3.84, 6.72, 32.76], [4.15, 9.34, 31.87], [1.84, 5.74, 32.03], [3.56, 7.52, 30.65], [3.73, 5.08, 30.73], [0.86, 6.54, 29.36], [5.72, 6.01, 29.94], [6.17, 0.09, 41.17], [7.94, 8.59, 41.23], [8.2, 1.16, 40.64], [5.94, 7.65, 40.43], [7.62, 9.56, 39.17], [7.81, 7.06, 39.17], [5.49, 8.46, 38.39], [9.75, 8.1, 38.31], [6.1, 0.04, 37.1], [7.92, 8.71, 37.05], [8.2, 1.18, 36.26], [6.0, 7.66, 36.2], [7.6, 9.59, 34.99], [7.82, 7.05, 34.94], [5.49, 8.45, 34.11], [9.75, 8.09, 34.1], [6.09, 0.04, 32.85], [7.92, 8.68, 32.81], [8.2, 1.15, 32.1], [5.99, 7.69, 31.97], [7.61, 9.59, 30.8], [7.75, 7.1, 30.51], [5.56, 8.34, 29.34], [9.74, 8.19, 30.03], [4.13, 4.19, 41.17], [5.89, 2.44, 41.23], [6.15, 5.26, 40.64], [3.89, 1.51, 40.43], [5.57, 3.41, 39.17], [5.76, 0.91, 39.17], [3.44, 2.32, 38.39], [7.7, 1.95, 38.31], [4.05, 4.14, 37.1], [5.88, 2.57, 37.05], [6.15, 5.27, 36.26], [3.95, 1.52, 36.2], [5.55, 3.45, 34.99], [5.77, 0.91, 34.94], [3.46, 2.28, 34.12], [7.69, 1.96, 34.11], [4.04, 4.12, 32.9], [5.87, 2.53, 32.81], [6.13, 5.28, 32.02], [3.95, 1.44, 31.94], [5.44, 3.39, 30.8], [5.79, 0.76, 30.48], [3.48, 2.03, 29.84], [7.76, 2.02, 30.11], [8.22, 6.24, 41.17], [9.99, 4.49, 41.23], [0.01, 7.31, 40.64], [7.98, 3.55, 40.43], [9.66, 5.46, 39.17], [9.85, 2.96, 39.17], [7.53, 4.36, 38.39], [1.56, 4.0, 38.31], [8.15, 6.18, 37.1], [9.97, 4.62, 37.05], [0.0, 7.32, 36.26], [8.05, 3.57, 36.2], [9.64, 5.5, 34.99], [9.87, 2.96, 34.94], [7.53, 4.39, 34.17], [1.56, 4.02, 34.09], [8.13, 6.2, 32.89], [9.99, 4.67, 32.79], [0.04, 7.34, 32.01], [7.99, 3.64, 32.08], [9.54, 5.54, 30.75], [9.77, 3.04, 30.74], [7.48, 4.46, 30.0], [1.43, 4.22, 30.17], [0.03, 2.14, 41.17], [1.8, 0.4, 41.23], [2.06, 3.21, 40.64], [10.03, 9.7, 40.43], [1.47, 1.37, 39.17], [1.66, 9.11, 39.17], [9.58, 0.27, 38.39], [3.61, 10.14, 38.31], [10.2, 2.09, 37.1], [1.78, 0.52, 37.05], [2.05, 3.22, 36.26], [10.09, 9.71, 36.2], [1.45, 1.4, 34.99], [1.68, 9.1, 34.94], [9.59, 0.26, 34.16], [3.64, 10.12, 34.06], [10.19, 2.1, 32.92], [1.8, 0.47, 32.84], [2.09, 3.19, 32.06], [10.1, 9.72, 32.08], [1.41, 1.33, 30.87], [1.71, 8.96, 30.48], [9.64, 0.37, 30.09], [3.79, 10.02, 29.58]], "relaxed_positions_A": [[8.64, 6.4, 6.77], [4.77, 7.44, 7.97], [9.75, 7.62, 7.98], [2.53, 0.13, 8.31], [7.92, 5.1, 8.23], [1.36, 8.55, 8.71], [9.25, 3.62, 8.98], [6.37, 6.76, 8.92], [3.85, 1.58, 8.94], [3.63, 6.19, 9.03], [8.79, 9.01, 9.06], [6.96, 0.85, 9.2], [6.46, 4.0, 9.41], [1.24, 1.13, 9.51], [9.1, 6.34, 9.54], [4.07, 9.03, 9.07], [7.63, 7.8, 10.41], [7.76, 2.46, 10.16], [2.67, 2.43, 10.47], [2.55, 7.62, 10.37], [5.29, 0.43, 10.2], [10.12, 4.73, 10.52], [10.18, 9.93, 10.38], [5.22, 5.33, 10.39], [9.19, 1.22, 11.46], [4.03, 3.87, 11.43], [6.14, 9.03, 11.43], [1.13, 6.34, 11.38], [3.58, 1.1, 11.76], [1.57, 9.1, 11.69], [6.69, 6.24, 11.75], [8.69, 4.01, 11.81], [3.88, 6.68, 11.85], [6.37, 1.62, 11.83], [8.98, 8.69, 11.9], [1.26, 3.55, 11.76], [2.58, 5.12, 12.64], [7.64, 0.05, 12.63], [9.9, 2.55, 12.99], [0.33, 7.69, 12.97], [5.44, 7.68, 12.97], [4.82, 2.54, 12.98], [7.67, 5.12, 13.33], [2.56, 10.23, 13.31], [6.35, 3.56, 14.11], [3.89, 8.68, 14.11], [1.23, 1.56, 14.11], [9.01, 6.68, 14.11], [6.68, 9.13, 14.23], [8.68, 1.11, 14.23], [3.56, 4.01, 14.23], [1.56, 6.23, 14.23], [1.11, 9.01, 14.56], [6.23, 6.35, 14.56], [4.01, 1.23, 14.56], [9.13, 3.89, 14.56], [2.56, 2.56, 15.56], [2.56, 7.68, 15.56], [7.68, 7.68, 15.56], [7.68, 2.56, 15.56], [0.0, 5.46, 15.56], [5.12, 9.9, 15.56], [5.12, 4.78, 15.56], [0.0, 0.34, 15.56], [4.01, 6.35, 16.56], [9.13, 9.01, 16.56], [1.11, 3.89, 16.56], [6.23, 1.23, 16.56], [8.68, 6.23, 16.89], [6.68, 4.01, 16.89], [1.56, 1.11, 16.89], [3.56, 9.13, 16.89], [9.01, 1.56, 17.01], [1.23, 6.68, 17.01], [3.89, 3.56, 17.01], [6.35, 8.68, 17.01], [7.68, 0.0, 17.78], [2.56, 5.12, 17.78], [4.78, 7.68, 18.12], [5.46, 2.56, 18.12], [0.34, 2.56, 18.12], [9.9, 7.68, 18.12], [2.56, 0.0, 18.46], [7.68, 5.12, 18.46], [1.23, 8.68, 19.23], [9.01, 3.56, 19.23], [6.35, 6.68, 19.23], [3.89, 1.56, 19.23], [1.56, 4.01, 19.35], [3.56, 6.23, 19.35], [8.68, 9.13, 19.35], [6.68, 1.11, 19.35], [6.23, 3.89, 19.68], [1.11, 1.23, 19.68], [9.13, 6.35, 19.68], [4.01, 9.01, 19.68], [7.68, 7.68, 20.68], [7.68, 2.56, 20.68], [2.56, 2.56, 20.68], [2.56, 7.68, 20.68], [5.12, 0.34, 20.68], [0.0, 4.78, 20.68], [0.0, 9.9, 20.68], [5.12, 5.46, 20.68], [9.13, 1.23, 21.68], [4.01, 3.89, 21.68], [6.23, 9.01, 21.68], [1.11, 6.35, 21.68], [3.56, 1.11, 22.01], [1.56, 9.13, 22.01], [6.68, 6.23, 22.01], [8.68, 4.01, 22.01], [3.89, 6.68, 22.13], [6.35, 1.56, 22.13], [9.01, 8.68, 22.13], [1.23, 3.56, 22.13], [2.55, 5.12, 22.9], [7.66, 10.24, 22.9], [9.93, 2.56, 23.2], [0.35, 7.69, 23.29], [5.41, 7.71, 23.27], [4.79, 2.55, 23.2], [7.72, 5.18, 23.57], [2.6, 10.18, 23.59], [6.4, 3.61, 24.2], [3.89, 8.65, 24.55], [1.26, 1.5, 24.22], [8.99, 6.74, 24.63], [6.64, 9.15, 24.59], [8.69, 1.14, 24.39], [3.56, 3.97, 24.38], [1.52, 6.21, 24.52], [1.15, 8.96, 24.82], [6.25, 6.41, 24.73], [4.08, 1.18, 24.78], [9.23, 3.96, 24.79], [2.61, 2.47, 25.69], [2.6, 7.88, 26.18], [7.51, 7.76, 25.86], [7.74, 2.61, 25.65], [0.13, 5.48, 25.8], [5.0, 9.94, 26.02], [5.13, 4.83, 25.63], [10.23, 0.28, 25.7], [3.85, 6.23, 26.58], [8.92, 9.09, 26.66], [1.26, 3.94, 26.7], [6.36, 1.22, 26.8], [6.79, 4.13, 26.87], [1.48, 1.14, 26.9], [3.53, 9.33, 27.38], [9.02, 1.65, 27.09], [1.22, 6.59, 27.66], [4.1, 3.45, 26.98], [6.27, 8.6, 27.69], [7.79, 0.04, 27.91], [2.82, 4.96, 27.85], [5.74, 2.82, 28.05], [0.47, 2.44, 28.05], [2.43, 3.07, 28.91], [2.07, 8.28, 41.1], [3.83, 6.53, 41.16], [4.1, 9.35, 40.57], [1.83, 5.59, 40.36], [3.51, 7.5, 39.11], [3.7, 5.0, 39.1], [1.38, 6.41, 38.32], [5.64, 6.04, 38.24], [2.0, 8.23, 37.04], [3.82, 6.66, 36.99], [4.09, 9.36, 36.19], [1.89, 5.61, 36.13], [3.49, 7.54, 34.92], [3.72, 5.0, 34.87], [1.4, 6.42, 34.07], [5.64, 6.07, 34.02], [2.03, 8.25, 32.77], [3.83, 6.71, 32.7], [4.14, 9.33, 31.81], [1.8, 5.8, 31.91], [3.52, 7.53, 30.59], [3.74, 5.09, 30.67], [0.93, 6.6, 29.37], [5.71, 6.04, 29.88], [6.16, 0.09, 41.1], [7.93, 8.58, 41.16], [8.19, 1.16, 40.57], [5.93, 7.64, 40.36], [7.61, 9.55, 39.11], [7.8, 7.05, 39.1], [5.48, 8.45, 38.32], [9.74, 8.09, 38.24], [6.09, 0.03, 37.04], [7.91, 8.7, 36.99], [8.19, 1.17, 36.19], [5.99, 7.66, 36.13], [7.59, 9.59, 34.92], [7.81, 7.05, 34.87], [5.49, 8.45, 34.05], [9.76, 8.08, 34.04], [6.09, 0.03, 32.76], [7.91, 8.67, 32.73], [8.18, 1.14, 32.05], [5.96, 7.7, 31.86], [7.58, 9.6, 30.7], [7.74, 7.11, 30.44], [5.54, 8.41, 29.29], [9.7, 8.23, 29.95], [4.12, 4.18, 41.1], [5.88, 2.44, 41.16], [6.14, 5.25, 40.57], [3.88, 1.5, 40.36], [5.56, 3.41, 39.11], [5.75, 0.91, 39.1], [3.43, 2.31, 38.32], [7.69, 1.94, 38.24], [4.04, 4.13, 37.04], [5.87, 2.56, 36.99], [6.14, 5.27, 36.19], [3.94, 1.51, 36.13], [5.54, 3.44, 34.92], [5.77, 0.9, 34.87], [3.46, 2.28, 34.06], [7.7, 1.96, 34.05], [4.05, 4.14, 32.82], [5.86, 2.53, 32.72], [6.13, 5.29, 31.97], [3.94, 1.44, 31.88], [5.45, 3.43, 30.7], [5.76, 0.76, 30.4], [3.4, 2.01, 29.79], [7.77, 2.01, 30.04], [8.21, 6.23, 41.1], [9.98, 4.49, 41.16], [0.0, 7.3, 40.57], [7.97, 3.55, 40.36], [9.65, 5.46, 39.11], [9.84, 2.96, 39.1], [7.52, 4.36, 38.32], [1.55, 3.99, 38.24], [8.14, 6.18, 37.04], [9.96, 4.61, 36.99], [-0.0, 7.31, 36.19], [8.04, 3.56, 36.13], [9.64, 5.49, 34.92], [9.86, 2.95, 34.87], [7.53, 4.39, 34.11], [1.56, 4.01, 34.01], [8.13, 6.21, 32.79], [9.99, 4.68, 32.7], [0.02, 7.35, 31.93], [7.97, 3.65, 32.01], [9.52, 5.55, 30.64], [9.77, 3.06, 30.68], [7.47, 4.48, 29.96], [1.42, 4.23, 30.14], [0.02, 2.13, 41.1], [1.79, 0.39, 41.16], [2.05, 3.21, 40.57], [10.02, 9.69, 40.36], [1.46, 1.36, 39.11], [1.65, 9.1, 39.1], [9.57, 0.26, 38.32], [3.6, 10.14, 38.24], [10.19, 2.08, 37.04], [1.77, 0.51, 36.99], [2.04, 3.22, 36.19], [10.08, 9.71, 36.13], [1.44, 1.39, 34.92], [1.67, 9.1, 34.87], [9.59, 0.27, 34.1], [3.65, 10.11, 33.99], [10.2, 2.09, 32.82], [1.79, 0.46, 32.79], [2.11, 3.16, 31.99], [10.08, 9.7, 32.03], [1.42, 1.26, 30.8], [1.68, 9.01, 30.41], [9.62, 0.4, 30.08], [3.76, 10.02, 29.53]], "largest_force_eV_per_A": 0.06}, "notes_on_the_results": {"known_limit": "Against measurements of liquid metals on crystals with a gap, this method's works of separation did worse than predicting no change. They are those of ideal, clean faces, and can be many times the measured ones, above all on diamond, SiC and nitrides. Where our DFT code holds a lanthanide's 4f shell in the core, it uses pslibrary's PAW files with an added f projector. That projector was set by agreement with VASP, so a repeat in VASP isn't wholly independent. ", "warnings": ["The slab of Lu₂O₃ carries a field, by which its levels are put 0.42 eV lower at the interface than in its middle. The values are less sure for that.", "Alone, the slab of Lu₂O₃ has states deep in its gap, as a face that isn't fully reconstructed does. Its bare levels, the dipole and the work may therefore be far from a real surface's, and so may the line-up where the crystals hardly bond.", "The joined cell has rearranged, moving an atom of O in Lu₂O₃ by 1.5 Å, and another search could end elsewhere."]}, "run_times": ["structure search with the learned potential PET-MAD and D3 (280 atoms): 1,107 s on 16 vCPUs (AMD EPYC).", "r²SCAN+rVV10 potentials and edges of a bulk crystal in our DFT code (40 atoms): 13 s on 16 vCPUs (AMD EPYC).", "HSE06 band edges of a bulk crystal in our DFT code (40 atoms): 102 s on 60 vCPUs (AMD EPYC).", "r²SCAN+rVV10 relaxation of a slab in our DFT code, 5 runs (160 to 280 atoms): 1,485 to 10,339 s each on 16 vCPUs (AMD EPYC, Intel Xeon).", "r²SCAN+rVV10 single point of a slab in our DFT code, 2 runs (280 atoms): 5,924 to 6,384 s each on 60 vCPUs (AMD EPYC).", "r²SCAN+rVV10 single point of a slab in our DFT code, 2 runs (160 atoms): 1,333 to 1,850 s each on 16 vCPUs (AMD EPYC, Intel Xeon).", "r²SCAN+rVV10 relaxation of a slab in our DFT code (120 atoms): 208 s on 16 vCPUs (Intel Xeon).", "r²SCAN+rVV10 single point of a slab in our DFT code (120 atoms): 69 s on 16 vCPUs (AMD EPYC)."]}